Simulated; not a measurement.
{"formula": "Mg5Pt6Au", "space_group": "Immm", "property": "Bader charges", "method": {"name": "r²SCAN, with Bader's analysis of the density", "program": "our DFT code", "known_error": "In our tests on over 100 crystals, our DFT code's and VASP's mean charges of an element differed by 0.01 e in the median, and by about 0.3 e at most, in perchlorates, where our DFT code's match a calculation with all the electrons."}, "notes": ["Sites are numbered by element in the order of the structure's list, and are given only where an element's atoms differ by 0.05 e or more.", "A Bader charge is not an oxidation state: in a salt it's usually smaller, and in an alloy it also counts how the atoms share the space.", "Our own script averages the atoms' charges, and gives any maximum of the density on a bond between two like atoms of a non-metal or metalloid to those atoms.", "Electrons between the atoms, as in an electride, count as an atom's unless the density has a maximum there.", "The values leave out spin–orbit coupling."], "structure": {"cell": {"a": 4.116, "b": 7.365, "c": 12.345}, "sites": [["Mg", "2a", 0, 0, 0], ["Mg", "4i", 0, 0, 0.3432], ["Mg", "4j", 0.5, 0, 0.1709], ["Pt", "4h", 0, 0.2664, 0.5], ["Pt", "8l", 0, 0.2418, 0.1686], ["Au", "2d", 0.5, 0, 0.5]], "relaxed_in": "r²SCAN", "starting_structure": "a guess, made by putting other elements into another crystal's structure, and relaxing or resizing it with learned potentials"}, "values": {"mean_charges_e": {"Mg": 1.63, "Pt": -1.28, "Au": -0.44}, "charges_of_unlike_sites_e": {"Pt1": -1.2, "Pt2": -1.33}, "mean_basin_volumes_Å3": {"Mg": 5.1, "Pt": 23.8, "Au": 19.0}}, "ground_state": {"method": "r²SCAN", "program": "our DFT code", "energy_above_hull_meV_per_atom": 10, "magnetic_order": "none"}, "run_times": {"this_property": ["Our DFT code, r²SCAN single point with Bader charges (12 atoms, 480 k-points): 43 s on 4 vCPUs (AMD EPYC)."]}}